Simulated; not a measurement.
{"material": "P4mm BaTiO₃(210) on R-3m RbYS₂(10-14)", "family": "junctions of semiconductors and insulators", "design": {"substrate": "RbYS2", "film": "BaTiO3", "fit": 1}, "method": "One abrupt interface between two stoichiometric slabs in vacuum, at 0 K, with the film strained to the substrate. Indices are on the axes of each space group's standard setting. Each crystal was relaxed beforehand in r²SCAN+rVV10 in VASP. The learned potential PET-MAD ranked its faces and endings, and with D3 chose the arrangement, and but for magnetic metals and some other magnets set the film's thinning and inner displacements and each slab's far face, which DFT holds as they are. r²SCAN+rVV10 in our DFT code (PAW, 480 eV, dipole correction) relaxed up to 6 Å on each side of the interface, and the same atoms of each slab alone, for up to three pairs of endings. The values are those of the pair with the highest work of separation less the cost of its two cuts, which is the potential's less what the bare slabs gain in DFT. Band edges are those of the unstrained bulk crystals in HSE06, plus any spin–orbit shift from r²SCAN in VASP, lined up by the atoms' potentials in each slab's middle, and followed to the interface along any field there.", "check_against_measurements": {"summary": "The valence offsets were compared with published measurements on 103 pairs, whatever face was measured, and the conduction offsets on 40, many of them derived from measured gaps. They were 0.91 and 0.93 eV off (root mean square). Half of the valence offsets were within 0.38 eV, but 19 missed by over 1 eV, and the worst by 3.9 eV. Sorted afterwards, those with a face that is said to be made neutral by a partly filled plane, or with a warning of a field, did no better than predicting no change, and those with a gap of over 6 eV were about 1.2 eV off. The work and the dipole are unchecked. About a fifth of the library was added after this comparison: most of its magnets, ordered alloys and semimetals, every crystal of over 24 atoms, and those with Pr, Nd or a noble gas.", "properties": {"valence offset": {"bar": "missed, with a mean error in a change of 0.92 eV, against a bar of 0.35 and 1.76 for predicting no change", "least_change_taken_as_resolved": "0.95 eV"}, "conduction offset": {"bar": "missed, with a mean error in a change of 0.70 eV, against a bar of 0.35 and 1.42 for predicting no change", "least_change_taken_as_resolved": "0.95 eV"}}}, "known_limit": "Our DFT code often warns that a k-mesh, which is shifted off Γ, lacks the crystal's symmetry. For 107 bulk crystals with that warning, the HSE06 gaps were within 0.1 eV of VASP's. Its effect on the slabs is untested.", "warnings": ["Nothing tests how far the two crystals would react in time, or whether this interface could be grown. Other faces, endings or oxygen contents can give very different values."], "substrate": {"formula": "RbYS2", "space_group": "R-3m", "lattice_lengths_A": [4.047, 4.047, 22.85], "face": "(10-14)", "cells_in_the_ending": 1, "outer_planes_before_relaxing": "RbYS, S at 0.4 Å, RbYS at 3.1 Å", "on_the_relaxed_bare_face": "each element's outermost atom lies at a depth of 0.0 Å for Rb, 0.0 Å for S and 0.5 Å for Y", "hse06_gap_eV": 3.22, "r2scan_rvv10_gap_without_spin_orbit_coupling_eV": 2.65, "spin_orbit_coupling_included": true, "bare_ionisation_energy_eV": 5.16, "bare_electron_affinity_eV": 1.94}, "film": {"formula": "BaTiO3", "space_group": "P4mm", "lattice_lengths_A": [3.976, 3.976, 4.038], "face": "(210)", "cells_in_the_ending": 1, "outer_planes_before_relaxing": "TiO₂, BaO at 0.9 Å, TiO₂ at 1.8 Å, BaO at 2.7 Å", "on_the_relaxed_bare_face": "each element's outermost atom lies at a depth of 0.0 Å for O, 0.4 Å for Ti and 1.1 Å for Ba", "note": "The lattice lengths are the unstrained crystal's, and the bare levels the strained film's.", "hse06_gap_eV": 3.28, "r2scan_rvv10_gap_without_spin_orbit_coupling_eV": 2.21, "spin_orbit_coupling_included": true, "bare_ionisation_energy_eV": 6.39, "bare_electron_affinity_eV": 3.11}, "fit": "1 cell of BaTiO₃(210) on 1 of RbYS₂(10-14), with [001] along [1-210], in 36.2 Å² and 83 atoms; the film is strained by +0.5% and +0.2% in the plane and −0.1% along its normal", "values": {"valence_offset_eV": -1.07, "conduction_offset_eV": -1.01, "work_of_separation_J_per_m2": 1.41, "shortest_distance_across_A": 2.26, "interface_dipole_eV": 0.16, "alignment": "staggered (type II), with the lower conduction edge in BaTiO₃ and the higher valence edge in RbYS₂"}, "standard_errors": {}, "definitions": {"valence_offset_eV": "The film's valence edge less the substrate's.", "conduction_offset_eV": "The film's conduction edge less the substrate's.", "work_of_separation_J_per_m2": "The energy to part the interface into two relaxed slabs, with the film still strained.", "shortest_distance_across_A": "The shortest distance between an atom of the substrate and one of the film.", "interface_dipole_eV": "How far joining raises the film's levels against the substrate's, from where a common vacuum level puts them."}, "search": ["the learned potential PET-MAD, with D3's dispersion, relaxed 32 placings of 2 pairs of endings, and has a work of separation of 1.48 J/m² for this one", "RbYS₂ ends, before relaxing and in one cell of its face, in RbYS, S at 0.4 Å, RbYS at 3.1 Å", "BaTiO₃ ends, before relaxing and in one cell of its face, in TiO₂, BaO at 0.9 Å, TiO₂ at 1.8 Å, BaO at 2.7 Å"], "other_endings": ["in the same DFT with BaTiO₃ ending in BaO, TiO₂ at 0.9 Å, BaO at 1.8 Å, TiO₂ at 2.7 Å, which ranks 0.37 J/m² behind: valence offset −1.23 eV, conduction offset −1.17 eV, dipole −1.21 eV and work of separation 1.03 J/m², with a bare ionisation energy of 5.18 eV for BaTiO₃ and O–Y nearest across (its joined cell's furthest atom, of O, moved 0.51 Å)"], "bonding": "shortest distance across 2.26 Å (O–Y, the film's atom first); contacts within 1.17 times their covalent radii and 0.7 Å of both atoms' shortest: O–Y 2.8 per nm² at 2.26 Å, O–Rb 5.5 per nm² at 2.82–2.83 Å, Ti–S 5.5 per nm² at 2.87–2.99 Å, Ba–S 5.5 per nm² at 3.39–3.43 Å, Ba–Rb 2.8 per nm² at 3.50 Å", "structure": {"cell_A": [[4.047, 0.0, 0.0], [0.0, 8.936, 0.0], [0.0, 0.0, 53.76]], "symbols": "S Rb Y S S Rb Y S S Rb Y S S Rb Y S S Rb Y S S Rb Y S S Rb Y S Ba O Ti O O Ba O Ti O O Ba O Ti O O Ba O Ti O O Ba O Ti O O Ba O Ti O O Ba O Ti O O Ba O Ti O O Ba O Ti O O Ba O Ti O O Ba O Ti O O", "substrate_atoms": 28, "positions_from_the_learned_potential_A": [[2.03, 0.53, 7.4], [0.01, 6.79, 7.36], [4.05, 2.26, 7.84], [2.02, 4.17, 7.83], [0.0, 2.36, 10.48], [2.03, 8.66, 10.58], [2.02, 4.26, 10.59], [4.05, 6.1, 10.8], [2.02, 4.2, 13.37], [4.05, 1.6, 13.59], [4.05, 6.07, 13.59], [2.02, 7.94, 13.81], [4.05, 6.04, 16.35], [2.02, 3.44, 16.58], [2.02, 7.9, 16.58], [4.05, 0.84, 16.8], [2.02, 7.87, 19.34], [4.05, 5.27, 19.57], [4.05, 0.8, 19.57], [2.02, 2.67, 19.79], [0.0, 0.79, 22.36], [2.03, 7.19, 22.69], [2.02, 2.64, 22.53], [0.0, 4.53, 22.64], [2.03, 2.69, 25.3], [0.0, 0.31, 26.09], [0.01, 4.52, 25.34], [2.03, 6.17, 25.96], [0.02, 6.88, 46.27], [2.01, 2.56, 46.4], [2.1, 4.0, 45.43], [4.02, 4.33, 45.62], [2.02, 8.49, 45.55], [0.06, 1.44, 44.97], [2.0, 5.99, 44.83], [2.1, 7.76, 43.84], [4.01, 7.71, 43.81], [2.02, 3.24, 43.77], [0.05, 5.04, 42.88], [2.0, 0.56, 42.93], [2.16, 2.28, 42.01], [3.99, 2.31, 42.05], [2.01, 6.77, 42.01], [0.06, 8.57, 41.14], [2.02, 4.1, 41.15], [2.14, 5.89, 40.26], [4.0, 5.89, 40.26], [2.02, 1.42, 40.26], [0.06, 3.21, 39.37], [2.02, 7.68, 39.37], [2.14, 0.53, 38.48], [4.0, 0.53, 38.48], [2.02, 4.99, 38.48], [0.06, 6.78, 37.59], [2.02, 2.31, 37.59], [2.14, 4.1, 36.7], [4.0, 4.1, 36.7], [2.02, 8.57, 36.7], [0.06, 1.42, 35.81], [2.02, 5.89, 35.82], [2.14, 7.68, 34.92], [4.0, 7.67, 34.92], [2.02, 3.21, 34.92], [0.06, 5.0, 34.03], [2.02, 0.53, 34.04], [2.14, 2.32, 33.15], [4.0, 2.31, 33.15], [2.02, 6.78, 33.15], [0.06, 8.63, 32.23], [2.01, 4.15, 32.21], [2.14, 5.95, 31.44], [3.98, 5.88, 31.31], [2.01, 1.49, 31.45], [0.04, 3.14, 30.52], [2.0, 7.62, 30.5], [2.13, 0.46, 29.47], [4.0, 0.51, 29.65], [2.03, 4.99, 29.34], [0.04, 6.81, 28.63], [2.03, 2.35, 28.72], [2.06, 3.9, 27.9], [4.04, 4.08, 27.56], [2.02, 8.56, 27.95]], "relaxed_positions_A": [[2.03, 0.53, 7.4], [0.01, 6.79, 7.36], [4.05, 2.26, 7.84], [2.02, 4.17, 7.83], [0.0, 2.36, 10.48], [2.03, 8.66, 10.58], [2.02, 4.26, 10.59], [4.05, 6.1, 10.8], [2.02, 4.2, 13.37], [4.05, 1.6, 13.59], [4.05, 6.07, 13.59], [2.02, 7.94, 13.81], [4.05, 6.04, 16.35], [2.02, 3.44, 16.58], [2.02, 7.9, 16.58], [4.05, 0.84, 16.8], [2.02, 7.87, 19.34], [4.05, 5.27, 19.57], [4.05, 0.8, 19.57], [2.02, 2.67, 19.79], [0.0, 0.8, 22.36], [2.03, 7.19, 22.69], [2.03, 2.64, 22.52], [0.0, 4.53, 22.65], [2.03, 2.69, 25.31], [0.0, 0.33, 26.12], [0.01, 4.52, 25.34], [2.03, 6.18, 25.96], [0.02, 6.88, 46.27], [2.01, 2.57, 46.4], [2.1, 4.0, 45.43], [4.01, 4.33, 45.62], [2.02, 8.49, 45.55], [0.06, 1.44, 44.97], [2.0, 5.99, 44.82], [2.1, 7.76, 43.84], [4.01, 7.72, 43.81], [2.02, 3.24, 43.77], [0.05, 5.04, 42.88], [2.0, 0.56, 42.93], [2.16, 2.29, 42.01], [3.98, 2.31, 42.05], [2.01, 6.77, 42.01], [0.06, 8.57, 41.14], [2.02, 4.1, 41.15], [2.14, 5.89, 40.25], [4.0, 5.89, 40.25], [2.02, 1.42, 40.25], [0.06, 3.21, 39.36], [2.02, 7.68, 39.37], [2.14, 0.53, 38.48], [4.0, 0.53, 38.48], [2.02, 5.0, 38.48], [0.06, 6.78, 37.59], [2.02, 2.32, 37.59], [2.14, 4.1, 36.7], [4.0, 4.1, 36.7], [2.02, 8.57, 36.7], [0.06, 1.42, 35.81], [2.02, 5.89, 35.81], [2.14, 7.68, 34.92], [4.0, 7.68, 34.92], [2.02, 3.21, 34.92], [0.06, 5.0, 34.03], [2.02, 0.53, 34.04], [2.14, 2.32, 33.14], [4.0, 2.31, 33.14], [2.02, 6.78, 33.14], [0.05, 8.63, 32.23], [2.01, 4.15, 32.22], [2.14, 5.95, 31.43], [3.98, 5.88, 31.3], [2.0, 1.49, 31.45], [0.04, 3.15, 30.52], [2.0, 7.63, 30.51], [2.13, 0.46, 29.48], [4.0, 0.52, 29.66], [2.02, 4.99, 29.35], [0.04, 6.82, 28.63], [2.02, 2.35, 28.72], [2.06, 3.9, 27.9], [4.04, 4.09, 27.56], [2.02, 8.56, 27.96]], "largest_force_eV_per_A": 0.071}, "run_times": ["structure search with the learned potential PET-MAD and D3 (83 atoms): 238 s on 16 vCPUs (AMD EPYC).", "r²SCAN+rVV10 potentials and edges of a bulk crystal in our DFT code, 2 runs (4 to 5 atoms): 6 to 7 s each on 16 vCPUs (Intel Xeon).", "HSE06 band edges of a bulk crystal in our DFT code, 2 runs (4 to 5 atoms): 7 to 14 s each on 16 vCPUs (AMD EPYC, Intel Xeon).", "r²SCAN+rVV10 relaxation of a slab in our DFT code, 5 runs (28 to 83 atoms): 23 to 198 s each on 16 vCPUs (Intel Xeon).", "r²SCAN+rVV10 single point of a slab in our DFT code, 5 runs (28 to 83 atoms): 37 to 189 s each on 16 vCPUs (Intel Xeon)."]}